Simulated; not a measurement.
{"property": "ideal compressive strength", "host": "InAs", "host_structure": "zinc-blende", "load": "compression along [1 0 0]", "series": ["Ideal strengths of zinc-blende InAs", "The ideal strength of zinc-blende crystals in compression along [1 0 0]"], "definition": "The crystal is shortened along [1 0 0], which is z, with its atoms and the other five stresses relaxed. The stress and strain along z count as positive in compression. The x axis is along [0 1 0]. The ideal strength is the first peak of the true stress against the engineering strain, along a path that keeps the cell's periodicity and the symmetry that the load leaves. It is an upper bound for a crystal with no defects, and real ones usually fail far below it.", "method": "r²SCAN, PBEsol and RPBE each relaxed the crystal and followed its own path, in VASP 6.6.1 (a patched build), in a cell of 2 atoms with 4,096 k-points and Gaussian smearing of 0.1 eV. All values are from plane waves to 600 eV and the PAW datasets In_d_GW and As_d. Stresses were corrected for the basis's Pulay stress. An optimiser of ours relaxed whatever the load's symmetry leaves free, until what was left should change the stress by about 1% or 0.02 GPa, though a point, even the peak, can be some 6% high where the crystal is about to give way. A fall of under 2% or 0.03 GPa isn't counted as a peak. The peak is the highest calculated point, so its strain can be off by half a step, and its stress can be about 2% low. The runs had no spin, and at the highest stress a start from parallel moments found no lower state. r²SCAN's path was tested near its highest stress, and further back if it was unstable there. The test took the phonons by finite displacements (Phonopy), at the 16 wavevectors of a supercell of 32 atoms with 64 k-points, and long waves in every direction from the elastic constants under that stress. It misses instabilities at other wavevectors, and any that has healed by that strain. Wavevectors are in the conventional cell's reciprocal vectors. Gaps are those on the k-mesh. There is no spin–orbit coupling, zero-point motion or temperature.", "known_errors": "Values of this sort haven't been checked against measurements. In a sample of cases, a finer k-mesh with less smearing moved most peaks by under 1%, but several metals' by up to 7%. Where a curve pauses, the mesh can also decide whether that pause counts as the first peak, and so change the value severalfold. Single points in a second code, our DFT code, on the same structures gave most peak stresses within 2%, and all over 1 GPa within 6%.", "peak_stress_GPa": {"r2SCAN": null, "PBEsol": 4.63, "RPBE": 5.13}, "agreement": "The methods span 0.5 GPa, or 10% of their mean size.", "strain_at_the_peak_percent": {"r2SCAN": null, "PBEsol": 20.0, "RPBE": 22.0}, "how_the_path_ends": {"r2SCAN": "The stress hadn't clearly fallen at a strain of 30.0%, where the path was ended. Its highest was 5.75 GPa.", "PBEsol and RPBE": "The stress passes through a smooth peak."}, "earlier_instability": "In r²SCAN no tested phonon or long wave is clearly unstable at a strain of 20.0%, where the stress is 96% of its highest.", "unstrained_crystal": {"space_group": "F-43m (216)", "conventional_cell_to_which_the_indices_refer": {"r2SCAN": {"a_ang": 6.11}, "PBEsol": {"a_ang": 6.086}, "RPBE": {"a_ang": 6.255}}, "modulus_under_this_load_from_the_elastic_constants_r2SCAN_GPa": 51, "the_same_from_a_parabola_through_the_path's_first_three_points_r2SCAN_GPa": 51, "structure_r2SCAN": {"cell_ang": [[3.055, 3.055, 0.0], [0.0, 3.055, 3.055], [3.055, 0.0, 3.055]], "atoms_ang": ["In 0.000 0.000 0.000", "As 1.528 1.528 1.528"]}}, "path_r2SCAN": {"columns": ["strain_percent", "stress_GPa", "energy_meV_per_atom", "volume_change_percent", "strain_along_x_percent", "strain_along_y_percent", "the_In–As_bond_that_stretches_most_ang", "gap_eV"], "rows": ["0.0 | -0.01 | 0.0 | 0.0 | 0.0 | 0.0 | 2.646 | 0.0", "0.8 | 0.4 | 0.3 | -0.2 | 0.3 | 0.3 | 2.644 | 0.0", "2.0 | 0.97 | 1.7 | -0.6 | 0.7 | 0.7 | 2.641 | 0.0", "4.0 | 1.83 | 6.9 | -1.1 | 1.5 | 1.5 | 2.637 | 0.0", "6.0 | 2.6 | 15.1 | -1.7 | 2.3 | 2.3 | 2.635 | 0.11", "8.0 | 3.26 | 26.2 | -2.2 | 3.1 | 3.1 | 2.633 | 0.15", "10.0 | 3.83 | 39.7 | -2.8 | 3.9 | 3.9 | 2.632 | 0.14", "12.0 | 4.3 | 55.5 | -3.4 | 4.8 | 4.8 | 2.632 | 0.14", "14.0 | 4.69 | 73.3 | -4.0 | 5.6 | 5.6 | 2.633 | 0.13", "16.0 | 5.03 | 92.7 | -4.7 | 6.5 | 6.5 | 2.634 | 0.12", "18.0 | 5.31 | 113.8 | -5.4 | 7.4 | 7.4 | 2.637 | 0.11", "20.0 | 5.53 | 136.3 | -6.2 | 8.3 | 8.3 | 2.639 | 0.0", "22.0 | 5.67 | 159.9 | -7.0 | 9.2 | 9.2 | 2.642 | 0.0", "24.0 | 5.72 | 184.2 | -7.9 | 10.1 | 10.1 | 2.646 | 0.0", "26.0 | 5.75 | 209.2 | -8.8 | 11.0 | 11.0 | 2.651 | 0.0", "28.0 | 5.72 | 234.6 | -9.9 | 11.9 | 11.9 | 2.655 | 0.0", "30.0 | 5.67 | 260.1 | -10.9 | 12.8 | 12.8 | 2.661 | 0.0"]}, "tests_of_stability_r2SCAN": {"columns": ["strain_percent", "lowest_phonon", "stiffness_of_the_softest_long_wave_GPa"], "rows": ["20.0 | 0.82 THz at q = (0, 1, 0) | 6.2"]}, "path_PBEsol_strain_percent_and_stress_GPa": "0.0 0.01; 0.8 0.37; 2.0 0.89; 4.0 1.7; 6.0 2.41; 8.0 2.99; 10.0 3.49; 12.0 3.88; 14.0 4.23; 16.0 4.46; 18.0 4.59; 20.0 4.63; 22.0 4.54; 24.0 4.44", "path_RPBE_strain_percent_and_stress_GPa": "0.0 0.0; 0.8 0.35; 2.0 0.86; 4.0 1.62; 6.0 2.32; 8.0 2.94; 10.0 3.47; 12.0 3.92; 14.0 4.29; 16.0 4.6; 18.0 4.83; 20.0 5.03; 22.0 5.13; 24.0 5.11; 26.0 5.06; 28.0 4.95", "at_the_highest_stress_r2SCAN": {"space_group": "I-4m2 (119)", "stresses_xx_yy_zz_yz_xz_xy_GPa_tension_positive": [0.02, 0.02, -5.75, 0.0, 0.0, 0.0], "bonds_in_the_cell_with_their_lengths_unstrained_and_here_ang": ["4 In–As: 2.65 to 2.65"], "structure": {"cell_ang": [[3.391, 3.391, 0.0], [0.0, 3.391, 2.261], [3.391, 0.0, 2.261]], "atoms_ang": ["In 0.000 0.000 0.000", "As 1.695 1.695 1.130"]}}, "run_times": ["r²SCAN relaxation of the crystal, in VASP (2 atoms): 173 s on 16 vCPUs (AMD EPYC).", "r²SCAN relaxations along the path, in VASP (2 atoms): 846 s on 16 vCPUs (AMD EPYC).", "r²SCAN single point at the peak, and a trial of moments, in VASP (2 atoms): 241 s on 16 vCPUs (AMD EPYC).", "HSE06 single point at the peak, in VASP (2 atoms): 678 s on 32 vCPUs (Intel Xeon).", "r²SCAN single point at the peak, in VASP (2 atoms): 54 s on 16 vCPUs (Intel Xeon).", "r²SCAN phonons and stiffness of the unstrained crystal, in VASP (32 atoms): 4,674 s on 32 vCPUs (AMD EPYC).", "r²SCAN phonons and stiffness of the strained crystal, in VASP (32 atoms): 7,254 s on 32 vCPUs (AMD EPYC).", "PBEsol relaxation of the crystal, in VASP (2 atoms): 38 s on 16 vCPUs (AMD EPYC).", "PBEsol relaxations along the path, in VASP (2 atoms): 585 s on 16 vCPUs (AMD EPYC).", "RPBE relaxation of the crystal, in VASP (2 atoms): 62 s on 16 vCPUs (AMD EPYC).", "RPBE relaxations along the path, in VASP (2 atoms): 436 s on 16 vCPUs (Intel Xeon)."]}